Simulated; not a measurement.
{"formula": "AgGa3Cr8Se16", "space_group": "P-4m2", "property": "orbital make-up of the electronic states", "method": {"name": "r²SCAN, with Löwdin's projections of the states", "program": "our DFT code", "known_error": "In our tests on 61 crystals, our DFT code and VASP agreed within 0.05 eV on a centre and 1 point on a share nine times in ten, but another choice of orbitals often changes a share by 10 to 60% of itself, and typically moves a centre by 0.1 eV, or by 0.3 for an early metal's d and 0.7 for a metal's p."}, "notes": ["Our DFT code projects the states on free atoms' orbitals, made orthogonal by Löwdin's method, and our own script averages over energy, so counts and shares are approximate.", "A shell's centre is the mean energy of the middle 80% of its filled states, over all its element's atoms, and its marks are the means around their 10% and 90% points. Its count includes its share of the bonds, so a formally empty shell has one too.", "Energies are from the Fermi level, and states are counted down to −12 eV, or −17 for Ga 4s, Ga 4p, Cr 3d and Se 4p. A shell may have gaps between its marks, so its centre is a mean and needn't be a level. Weight in a distant band can pull a mark far out, and the centre too.", "Densities of states are of both spins, and are converged to about 5%, except beside narrow peaks and in dips. Those at the Fermi level are averaged over about 0.1 eV, so beside a steep edge they take in its tail.", "The rest of the states lies in shells that aren't named, such as most elements' outer s, or in no orbital, as between the atoms. Most metals' empty p shells aren't projected on, so their neighbours' counts and shares take in part of that weight.", "These states are calculated without spin–orbit coupling, which would split Se 4p.", "The remaining notes are on the crystal's structure and ground state.", "Without a U, r²SCAN can turn an insulating sulfide or selenide with moments into a metal, as r²SCAN did GaV₄S₈ in our tests, though most such metals had no gap in HSE06 either.", "r²SCAN can give a metal moments that are too large, or that the real one lacks, and can choose the wrong order."], "values": {"filled_shells": {"Ag 4d": {"electrons_per_atom": 9.8, "centre_eV": -4.44, "lower_mark_eV": -5.6, "upper_mark_eV": -2.5}, "Ga 4s": {"electrons_per_atom": 1.1, "centre_eV": -8.07, "lower_mark_eV": -14.5, "upper_mark_eV": -3.0}, "Ga 4p": {"electrons_per_atom": 1.6, "centre_eV": null, "lower_mark_eV": null, "upper_mark_eV": -2.7}, "Cr 3d": {"electrons_per_atom": 4.7, "centre_eV": -3.0, "lower_mark_eV": -5.4, "upper_mark_eV": -1.8}, "Se 4p": {"electrons_per_atom": 4.6, "centre_eV": -3.96, "lower_mark_eV": -6.2, "upper_mark_eV": -2.0}}, "states_at_the_fermi_level_per_eV_per_atom": 0.23, "mean_states_per_eV_per_atom_in_ranges_from_the_fermi_level": {"−1.5 to 0 eV": 0.17, "−0.3 to 0 eV": 0.13, "0 to 0.3 eV": 0.35, "0 to 1.5 eV": 0.52}, "shares_at_the_fermi_level_percent": {"Cr 3d": 52, "Se 4p": 24, "Ga 4s": 6, "Ga 4p": 5, "the rest": 12}, "states_at_the_fermi_level_per_eV_per_atom_of_its_element": {"Ag 4d": 0.017, "Ga 4s": 0.13, "Ga 4p": 0.12, "Cr 3d": 0.42, "Se 4p": 0.095}}, "structure": {"cell": {"a": 7.536, "c": 10.635}, "sites": [["Ag", "1a", 0, 0, 0], ["Ga", "1c", 0.5, 0.5, 0.5], ["Ga", "2g", 0, 0.5, 0.2473], ["Cr", "4j", 0.2525, 0, 0.3762], ["Cr", "4k", 0.2453, 0.5, 0.8707], ["Se", "4j", 0.2303, 0, 0.6179], ["Se", "4j", 0.2776, 0, 0.1419], ["Se", "4k", 0.2331, 0.5, 0.6308], ["Se", "4k", 0.268, 0.5, 0.1137]], "relaxed_in": "r²SCAN", "starting_structure": "a guess, made by putting other elements into another crystal's structure, and relaxing or resizing it with learned potentials"}, "ground_state": {"method": "r²SCAN", "program": "our DFT code", "energy_above_hull_meV_per_atom": 12, "magnetic_order": "ferromagnetic"}, "notes_on_the_results": {"notes": ["Part of Ga 4p lies far down, among the s bands, which pull its lower mark down to −14.2 eV, and can pull its centre too, which comes out at −6.99 eV, so neither is given as a value.", "Within 1.5 eV of the Fermi level the density of states, per eV and atom and averaged over about 0.1 eV, is highest (0.69) at +1.40 eV. Unaveraged, it is under 0.002, as in a gap or a very light band, from about −1.04 to −0.84 eV."]}, "run_times": {"this_property": ["Our DFT code, r²SCAN single point with density of states (28 atoms, 100 k-points, 567-point k-mesh for the density of states, spin-polarised): 5.9 min on 16 vCPUs (AMD EPYC)."]}}